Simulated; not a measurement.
{"series": "Selective deposition: each precursor on a layer of BuSH [butanethiol] on bare TiN(100)", "what_changes": "the precursor", "about": "These values are gathered from the members' own records, and the series may have further members that aren't given here. A pair of members is compared in the methods that have both. The methods disagree on it if two put it in opposite orders, each by more than any stated margin, and it's otherwise too close to tell if one is within that margin. Signs are counted likewise. A percentage is null where the mean size is within the margin. Agreement between methods doesn't show that they're right.", "quantities": [{"quantity": "the whole precursor's adsorption energy on the full layer, in eV", "methods_and_checks": ["Plane-wave PAW DFT on slabs in the DFT code. Learned potentials proposed the structures, r²SCAN+rVV10 converged them, and any other method is a single point on those. Energies have no zero-point terms. Each member has the fastest of its searched reactions, by transition-state theory at 250 °C and 10 Pa, so the sort can change along the series. A product can fall back until its by-product leaves, or until a further step uses it up, which is assumed to take a second. An H atom that splits off an arriving molecule on a metal is assumed not to return. The layer is one packing in a small periodic cell, on an ideal slab, and a missing molecule repeats in every cell. A real layer has a range of gaps, and boundaries and dirt, and can spread aside to make room. A co-reactant can also change it, as by hydrolysing a silane's remaining ligands. So these numbers don't say whether a real film grows. No barrier in a layer has been checked against a measurement. Forty cases on layers were searched again, from another seed and with twice the effort. In r²SCAN+rVV10, 76 bound states moved by 0.06 eV on average (5% of the binding), and three were lower by 0.2 to 0.9 eV. 126 reactions' tops moved by 0.15 eV (13% of their mean distance from the gas's level): 12 were lower by 0.2 to 1.3 eV, and 14 higher by 0.2 to 1.0. So the fastest rate at 250 °C moved over a hundredfold on 17 of 75 faces. Both searches share their potentials and their rules for sites, and can miss the same path. These are calculated steps on ideal slabs, and no forecast of whether or where a film grows, even where the methods agree. A rule that we built on such steps called 22 of 50 published cases of selective deposition rightly (44%), where always saying “no selectivity” gets 25."], "members": [{"member": "AlHMe₂ [hydridodimethylaluminium]", "r²SCAN+rVV10": -0.37, "rev-vdW-DF2": -0.32, "optB88-vdW": -0.44}, {"member": "AlH₃(NMe₃) [trihydrido(trimethylamine)aluminium]", "r²SCAN+rVV10": -0.28, "rev-vdW-DF2": -0.26, "optB88-vdW": -0.39}, {"member": "Co(CO)₃(NO) [tricarbonyl(nitrosyl)cobalt]", "r²SCAN+rVV10": -0.28, "rev-vdW-DF2": -0.23, "optB88-vdW": -0.36}, {"member": "Cu(dmap)₂ [bis(1-dimethylamino-2-propoxo)copper]", "r²SCAN+rVV10": -0.6, "rev-vdW-DF2": -0.51, "optB88-vdW": -0.83}, {"member": "GaCl₃ [gallium trichloride]", "r²SCAN+rVV10": -0.42, "rev-vdW-DF2": -0.33, "optB88-vdW": -0.47}, {"member": "GaMe₃ [trimethylgallium]", "r²SCAN+rVV10": -0.38, "rev-vdW-DF2": -0.32, "optB88-vdW": -0.47}, {"member": "Hf(NMe₂)₄ [tetrakis(dimethylamido)hafnium]", "r²SCAN+rVV10": -0.55, "rev-vdW-DF2": -0.48, "optB88-vdW": -0.74}, {"member": "HfCl₄ [hafnium tetrachloride]", "r²SCAN+rVV10": -0.33, "rev-vdW-DF2": -0.28, "optB88-vdW": -0.44}, {"member": "InMe₃ [trimethylindium]", "r²SCAN+rVV10": -0.42, "rev-vdW-DF2": -0.33, "optB88-vdW": -0.49}, {"member": "Ir(MeCp)(chd) [(1,3-cyclohexadiene)(methylcyclopentadienyl)iridium]", "r²SCAN+rVV10": -0.49, "rev-vdW-DF2": -0.43, "optB88-vdW": -0.65}, {"member": "Mo(C₆H₆)₂ [bis(benzene)molybdenum]", "r²SCAN+rVV10": -0.35, "rev-vdW-DF2": -0.31, "optB88-vdW": -0.46}, {"member": "Mo(MeCp)(CO)₂(NO) [dicarbonyl(methylcyclopentadienyl)(nitrosyl)molybdenum]", "r²SCAN+rVV10": -0.43, "rev-vdW-DF2": -0.38, "optB88-vdW": -0.59}, {"member": "Mo(PhEt)₂ [bis(ethylbenzene)molybdenum]", "r²SCAN+rVV10": -0.59, "rev-vdW-DF2": -0.55, "optB88-vdW": -0.81}, {"member": "MoCl₅ [molybdenum pentachloride]", "note": "It's held by a transfer of charge, with no bond, and so this depends on its coverage.", "r²SCAN+rVV10": -1.02, "rev-vdW-DF2": -0.77, "optB88-vdW": -1.0}, {"member": "MoCp₂H₂ [bis(cyclopentadienyl)dihydridomolybdenum]", "r²SCAN+rVV10": -0.39, "rev-vdW-DF2": -0.35, "optB88-vdW": -0.53}, {"member": "MoF₆ [molybdenum hexafluoride]", "note": "It's held by a transfer of charge, with no bond, and so this depends on its coverage.", "r²SCAN+rVV10": -0.91, "rev-vdW-DF2": -0.74, "optB88-vdW": -0.92}, {"member": "MoOCl₄ [tetrachlorooxomolybdenum]", "note": "It's held by a transfer of charge, with no bond, and so this depends on its coverage.", "r²SCAN+rVV10": -1.19, "rev-vdW-DF2": -0.97, "optB88-vdW": -1.19}, {"member": "MoOF₄ [tetrafluorooxomolybdenum]", "note": "It's held by a transfer of charge, with no bond, and so this depends on its coverage.", "r²SCAN+rVV10": -0.72, "rev-vdW-DF2": -0.58, "optB88-vdW": -0.74}, {"member": "MoO₂Br₂ [dibromodioxomolybdenum]", "r²SCAN+rVV10": -0.41, "rev-vdW-DF2": -0.34, "optB88-vdW": -0.47}, {"member": "MoO₂Cl₂ [dichlorodioxomolybdenum]", "r²SCAN+rVV10": -0.38, "rev-vdW-DF2": -0.32, "optB88-vdW": -0.45}, {"member": "Ru(EtCp)₂ [bis(ethylcyclopentadienyl)ruthenium]", "r²SCAN+rVV10": -0.49, "rev-vdW-DF2": -0.41, "optB88-vdW": -0.62}, {"member": "Ru(acac)₂(CO)₂ [bis(acetylacetonato)dicarbonylruthenium]", "r²SCAN+rVV10": -0.47, "rev-vdW-DF2": -0.4, "optB88-vdW": -0.65}, {"member": "Ru(chd)(CO)₃ [tricarbonyl(1,3-cyclohexadiene)ruthenium]", "r²SCAN+rVV10": -0.42, "rev-vdW-DF2": -0.36, "optB88-vdW": -0.54}, {"member": "RuCp₂ [bis(cyclopentadienyl)ruthenium]", "r²SCAN+rVV10": -0.46, "rev-vdW-DF2": -0.39, "optB88-vdW": -0.58}, {"member": "RuO₄ [ruthenium tetroxide]", "r²SCAN+rVV10": -0.6, "rev-vdW-DF2": -0.47, "optB88-vdW": -0.61}, {"member": "SiH₂I₂ [diiodosilane]", "r²SCAN+rVV10": -0.29, "rev-vdW-DF2": -0.26, "optB88-vdW": -0.4}, {"member": "SiH₃(NSi₂H₆) [trisilylamine]", "r²SCAN+rVV10": -0.32, "rev-vdW-DF2": -0.3, "optB88-vdW": -0.46}, {"member": "Si₂Cl₆ [hexachlorodisilane]", "r²SCAN+rVV10": -0.37, "rev-vdW-DF2": -0.33, "optB88-vdW": -0.54}, {"member": "TiBr₄ [titanium tetrabromide]", "r²SCAN+rVV10": -0.41, "rev-vdW-DF2": -0.35, "optB88-vdW": -0.51}, {"member": "TiCl₄ [titanium tetrachloride]", "r²SCAN+rVV10": -0.38, "rev-vdW-DF2": -0.33, "optB88-vdW": -0.49}, {"member": "TiI₄ [titanium tetraiodide]", "r²SCAN+rVV10": -0.46, "rev-vdW-DF2": -0.4, "optB88-vdW": -0.58}, {"member": "WCl₅ [tungsten pentachloride]", "r²SCAN+rVV10": -0.66, "rev-vdW-DF2": -0.56, "optB88-vdW": -0.74}, {"member": "WF₆ [tungsten hexafluoride]", "r²SCAN+rVV10": -0.48, "rev-vdW-DF2": -0.41, "optB88-vdW": -0.56}, {"member": "ZnEt₂ [diethylzinc]", "r²SCAN+rVV10": -0.42, "rev-vdW-DF2": -0.32, "optB88-vdW": -0.48}, {"member": "Zr(NMe₂)₄ [tetrakis(dimethylamido)zirconium]", "r²SCAN+rVV10": -0.56, "rev-vdW-DF2": -0.49, "optB88-vdW": -0.75}, {"member": "ZrCl₄ [zirconium tetrachloride]", "r²SCAN+rVV10": -0.34, "rev-vdW-DF2": -0.29, "optB88-vdW": -0.44}]}, {"quantity": "the energy of the fastest reaction's top on the full layer, from the reactants, in eV"}, {"quantity": "the whole precursor's adsorption energy on the layer with one molecule missing, in eV", "methods_and_checks": ["Plane-wave PAW DFT on slabs in the DFT code. Learned potentials proposed the structures, r²SCAN+rVV10 converged them, and any other method is a single point on those. Energies have no zero-point terms. Each member has the fastest of its searched reactions, by transition-state theory at 250 °C and 10 Pa, so the sort can change along the series. A product can fall back until its by-product leaves, or until a further step uses it up, which is assumed to take a second. An H atom that splits off an arriving molecule on a metal is assumed not to return. The layer is one packing in a small periodic cell, on an ideal slab, and a missing molecule repeats in every cell. A real layer has a range of gaps, and boundaries and dirt, and can spread aside to make room. A co-reactant can also change it, as by hydrolysing a silane's remaining ligands. So these numbers don't say whether a real film grows. No barrier in a layer has been checked against a measurement. Forty cases on layers were searched again, from another seed and with twice the effort. In r²SCAN+rVV10, 76 bound states moved by 0.06 eV on average (5% of the binding), and three were lower by 0.2 to 0.9 eV. 126 reactions' tops moved by 0.15 eV (13% of their mean distance from the gas's level): 12 were lower by 0.2 to 1.3 eV, and 14 higher by 0.2 to 1.0. So the fastest rate at 250 °C moved over a hundredfold on 17 of 75 faces. Both searches share their potentials and their rules for sites, and can miss the same path. These are calculated steps on ideal slabs, and no forecast of whether or where a film grows, even where the methods agree. A rule that we built on such steps called 22 of 50 published cases of selective deposition rightly (44%), where always saying “no selectivity” gets 25."], "members": [{"member": "AlHMe₂ [hydridodimethylaluminium]", "r²SCAN+rVV10": -1.16, "rev-vdW-DF2": -0.9, "optB88-vdW": -1.1}, {"member": "AlH₃(NMe₃) [trihydrido(trimethylamine)aluminium]", "r²SCAN+rVV10": -0.36, "rev-vdW-DF2": -0.35, "optB88-vdW": -0.51}, {"member": "Co(CO)₃(NO) [tricarbonyl(nitrosyl)cobalt]", "r²SCAN+rVV10": -0.39, "rev-vdW-DF2": -0.31, "optB88-vdW": -0.5}, {"member": "Cu(dmap)₂ [bis(1-dimethylamino-2-propoxo)copper]", "r²SCAN+rVV10": -0.62, "rev-vdW-DF2": -0.55, "optB88-vdW": -0.87}, {"member": "GaCl₃ [gallium trichloride]", "r²SCAN+rVV10": -0.52, "rev-vdW-DF2": -0.42, "optB88-vdW": -0.6}, {"member": "GaMe₃ [trimethylgallium]", "r²SCAN+rVV10": -0.42, "rev-vdW-DF2": -0.37, "optB88-vdW": -0.54}, {"member": "Hf(NMe₂)₄ [tetrakis(dimethylamido)hafnium]", "r²SCAN+rVV10": -0.63, "rev-vdW-DF2": -0.54, "optB88-vdW": -0.84}, {"member": "HfCl₄ [hafnium tetrachloride]", "r²SCAN+rVV10": -0.34, "rev-vdW-DF2": -0.28, "optB88-vdW": -0.44}, {"member": "InMe₃ [trimethylindium]", "r²SCAN+rVV10": -0.45, "rev-vdW-DF2": -0.39, "optB88-vdW": -0.57}, {"member": "Ir(MeCp)(chd) [(1,3-cyclohexadiene)(methylcyclopentadienyl)iridium]", "r²SCAN+rVV10": -0.62, "rev-vdW-DF2": -0.55, "optB88-vdW": -0.82}, {"member": "Mo(C₆H₆)₂ [bis(benzene)molybdenum]", "r²SCAN+rVV10": -0.6, "rev-vdW-DF2": -0.52, "optB88-vdW": -0.78}, {"member": "Mo(MeCp)(CO)₂(NO) [dicarbonyl(methylcyclopentadienyl)(nitrosyl)molybdenum]", "r²SCAN+rVV10": -0.58, "rev-vdW-DF2": -0.48, "optB88-vdW": -0.75}, {"member": "Mo(PhEt)₂ [bis(ethylbenzene)molybdenum]", "r²SCAN+rVV10": -0.72, "rev-vdW-DF2": -0.65, "optB88-vdW": -0.96}, {"member": "MoCl₅ [molybdenum pentachloride]", "note": "It's held by a transfer of charge, with no bond, and so this depends on its coverage.", "r²SCAN+rVV10": -1.16, "rev-vdW-DF2": -0.91, "optB88-vdW": -1.15}, {"member": "MoCp₂H₂ [bis(cyclopentadienyl)dihydridomolybdenum]", "r²SCAN+rVV10": -0.5, "rev-vdW-DF2": -0.45, "optB88-vdW": -0.67}, {"member": "MoF₆ [molybdenum hexafluoride]", "note": "It binds more strongly beyond a barrier to its entry. It's held by a transfer of charge, with no bond, and so this depends on its coverage.", "r²SCAN+rVV10": -1.12, "rev-vdW-DF2": -0.9, "optB88-vdW": -1.12}, {"member": "MoOCl₄ [tetrachlorooxomolybdenum]", "note": "It binds more strongly beyond a barrier to its entry. It's held by a transfer of charge, with no bond, and so this depends on its coverage.", "r²SCAN+rVV10": -1.35, "rev-vdW-DF2": -1.08, "optB88-vdW": -1.34}, {"member": "MoOF₄ [tetrafluorooxomolybdenum]", "note": "It binds more strongly beyond a barrier to its entry. It's held by a transfer of charge, with no bond, and so this depends on its coverage.", "r²SCAN+rVV10": -0.89, "rev-vdW-DF2": -0.65, "optB88-vdW": -0.88}, {"member": "MoO₂Br₂ [dibromodioxomolybdenum]", "note": "It binds more strongly beyond a barrier to its entry.", "r²SCAN+rVV10": -0.48, "rev-vdW-DF2": -0.4, "optB88-vdW": -0.57}, {"member": "Ru(EtCp)₂ [bis(ethylcyclopentadienyl)ruthenium]", "r²SCAN+rVV10": -0.62, "rev-vdW-DF2": -0.56, "optB88-vdW": -0.84}, {"member": "Ru(acac)₂(CO)₂ [bis(acetylacetonato)dicarbonylruthenium]", "r²SCAN+rVV10": -0.59, "rev-vdW-DF2": -0.49, "optB88-vdW": -0.8}, {"member": "Ru(chd)(CO)₃ [tricarbonyl(1,3-cyclohexadiene)ruthenium]", "r²SCAN+rVV10": -0.49, "rev-vdW-DF2": -0.44, "optB88-vdW": -0.71}, {"member": "RuCp₂ [bis(cyclopentadienyl)ruthenium]", "r²SCAN+rVV10": -0.54, "rev-vdW-DF2": -0.47, "optB88-vdW": -0.66}, {"member": "RuO₄ [ruthenium tetroxide]", "note": "It's held by a transfer of charge, with no bond, and so this depends on its coverage.", "r²SCAN+rVV10": -0.86, "rev-vdW-DF2": -0.68, "optB88-vdW": -0.88}, {"member": "SiH₂I₂ [diiodosilane]", "r²SCAN+rVV10": -0.41, "rev-vdW-DF2": -0.38, "optB88-vdW": -0.55}, {"member": "SiH₃(NSi₂H₆) [trisilylamine]", "r²SCAN+rVV10": -0.38, "rev-vdW-DF2": -0.38, "optB88-vdW": -0.56}, {"member": "Si₂Cl₆ [hexachlorodisilane]", "r²SCAN+rVV10": -0.43, "rev-vdW-DF2": -0.41, "optB88-vdW": -0.62}, {"member": "TiBr₄ [titanium tetrabromide]", "r²SCAN+rVV10": -0.49, "rev-vdW-DF2": -0.42, "optB88-vdW": -0.61}, {"member": "TiCl₄ [titanium tetrachloride]", "r²SCAN+rVV10": -0.46, "rev-vdW-DF2": -0.41, "optB88-vdW": -0.58}, {"member": "TiI₄ [titanium tetraiodide]", "r²SCAN+rVV10": -0.6, "rev-vdW-DF2": -0.5, "optB88-vdW": -0.73}, {"member": "WCl₅ [tungsten pentachloride]", "r²SCAN+rVV10": -0.77, "rev-vdW-DF2": -0.69, "optB88-vdW": -0.93}, {"member": "WF₆ [tungsten hexafluoride]", "note": "It binds more strongly beyond a barrier to its entry.", "r²SCAN+rVV10": -0.61, "rev-vdW-DF2": -0.48, "optB88-vdW": -0.68}, {"member": "ZnEt₂ [diethylzinc]", "r²SCAN+rVV10": -0.51, "rev-vdW-DF2": -0.43, "optB88-vdW": -0.64}, {"member": "Zr(NMe₂)₄ [tetrakis(dimethylamido)zirconium]", "r²SCAN+rVV10": -0.63, "rev-vdW-DF2": -0.54, "optB88-vdW": -0.84}, {"member": "ZrCl₄ [zirconium tetrachloride]", "r²SCAN+rVV10": -0.37, "rev-vdW-DF2": -0.33, "optB88-vdW": -0.5}]}, {"quantity": "the energy of the fastest reaction's top on the layer with one molecule missing, from the reactants, in eV"}]}